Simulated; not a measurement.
{"reaction": "MoH2Cp2 + TiCl4 → MoHCp2Cl + TiHCl3", "what": "Exchange of ligands in the gas: H on Mo changes places with Cl on the Ti of TiCl4.", "abbreviations": {"Cp": "cyclopentadienyl, C5H5"}, "about": "One reaction of two uncharged molecules in the gas. The first is a precursor for atomic layer or chemical vapour deposition, a fragment of one or the product of its earlier exchanges, and the other a co-reactant, etchant, by-product or radical that it may meet. Such reactions run where doses overlap, and are only analogues of those on a surface. The reaction was listed by rule, so the same pair may react faster in another way, and its molecules may never have been made. Each is taken as a monomer, though some, such as BH3 and many of Al's, dimerise. Formulas show which atoms are joined, and no multiple bonds.", "method": {"program": "PySCF 2.15.1, in Gaussian basis sets with density fitting. Elements beyond Kr have scalar-relativistic core potentials, and lighter ones no relativity.", "search": "The learned potential OrbMol-v2 searched each molecule's shapes, conformers and spins. It sought the path from random guesses with the bonds half made, and by drawing the free molecules together, and followed each saddle down on both sides. Isomers of one complex are taken to interconvert freely.", "structures": "The lowest few forms of each molecule and the lowest path's saddles were relaxed in ωB97X-D3(BJ), in def2-TZVP with def2-SVP on C and H. So were that path's intermediates, and the reactants' complex and the deepest one where the potential binds them by over 34 kJ/mol, in one whole spin. That functional also gave the harmonic vibrations (by finite differences), the dipoles, the Mayer bond orders and the Hirshfeld charges, whose free atoms are spherical, spin-restricted Hartree–Fock ones.", "energies": "Single points on those structures in def2-TZVPD, with no counterpoise correction. ωB97M-V is the main method, and each molecule has the spin that is lowest in it. Open shells are unrestricted, and so is a singlet saddle, pair's complex or molecule with a partly filled d shell, where ωB97X-D3(BJ) finds that lower. Those states were tested for stability only in that functional, from which the others start. The d⁰ molecules of Cr, Ru and Os were tested too, unless a doubt says otherwise, but are taken as open shells only where all four functionals prefer that by 8 kJ/mol or more, since exact exchange favours it. Other singlet molecules are restricted and untested. r²SCAN has no exact exchange, and usually puts barriers too low. Spin–orbit coupling is left out, but for the levels of free O, OH and halogen atoms, which are from separate first-order PBE0 runs in our DFT code.", "thermal_terms": "Ideal gases at 1 bar, of rigid rotors with unscaled harmonic vibrations, each in one conformer. The entropy of modes under about 100 cm⁻¹ is damped by Grimme's formula. All the methods share these terms.", "rates": "Transition-state theory from the free reactants over each saddle, with Eckart's tunnelling. That is in series with their meeting, as hard spheres 5 Å across, and with the products' parting, by detailed balance with such a meeting (or for a single product, with its falling apart at kT/h). They're forward rates, in the limit of high pressure, with any complex in a steady state. An error of 10 kJ/mol changes one eightfold at 300 °C. The shared entropies' error can be tenfold too, and isn't in the spread."}, "known_errors": ["Against measurements on small molecules, ωB97M-V missed three of our five marks. Its reaction enthalpies are off by 7 kJ/mol on average (8%) in 27 cases with no transition metal, which passed, and by 20 (24%) in 14 with one, which missed. Its 16 rates of abstraction are off threefold on average, which passed. Its 12 other rates are off twentyfold, and their changes between like cases by 106%, which missed. The worst are its only two of transition metals: Ti(NMe2)4 with NH3 is ten million times too slow, for no known reason, and Fe(CO)4 with H2, which changes spin, 20,000 times too fast. Its 20 activation energies are off by 7 kJ/mol (42%), which missed. In that order CCSD(T), which lacks that Ti case, is off by 6%, 16%, elevenfold, eightfold and 21%. Four more cases have no calculated rate. Nearly all the rates are of silanes and germanes, and none is of Mo, W, Ru, Rh or Ir, nor of an exchange between centres, a silylation, an addition to an oxo or a transfer of O.", "In 47 random cases with a rate, most of them small, a separate search from other random starts gave one over ten times higher in 1 (2%), by 300,000 times, and over ten times lower in 2.", "DFT refines only the potential's lowest saddle for a stage, unless that fails. "], "molecules": {"MoH2Cp2": {"spin": "singlet", "reacting_bonds": ["Mo–H 1.67 Å, order 0.84"], "charges_e": ["Mo +0.35"], "dipole_D": 1.38, "symmetry_number": 2}, "TiCl4": {"spin": "singlet", "reacting_bonds": ["Ti–Cl 2.16 Å, order 1.20"], "dipole_D": 0.0, "symmetry_number": 12}, "MoHCp2Cl": {"spin": "singlet", "reacting_bonds": ["Mo–Cl 2.46 Å, order 0.81"], "charges_e": ["Mo +0.43"], "dipole_D": 5.06, "symmetry_number": 1}, "TiHCl3": {"spin": "singlet", "reacting_bonds": ["Ti–H 1.65 Å, order 0.97"], "dipole_D": 0.0, "symmetry_number": 3}}, "reaction_enthalpy_at_298_K_kJ_mol": {"ωB97M-V": 99.7, "PW6B95-D3(BJ)": 107.9, "PBE0-D3(BJ)": 114.7, "r²SCAN-D4": 123.5, "range": "23.8 kJ/mol, 21% of their mean size", "signs": "agree"}, "of_which_zero_point_kJ_mol": -1.8, "reaction_entropy_at_298_K_J_mol_K": 18.7, "ωB97M-V_reaction_free_energy_at_1_bar_kJ_mol": {"100 °C": 92.9, "200 °C": 91.2, "300 °C": 89.5, "400 °C": 87.8}, "paths": [{"whole_spin": "singlet", "tries": 76, "path": "The lowest found. A lower one may exist.", "stages": [{"saddle_between": "the reactants' complex and the products' complex, by descents in DFT", "imaginary_mode_cm-1": "269i", "enthalpy_over_the_free_reactants_at_298_K_kJ_mol": {"ωB97M-V": 78.4, "PW6B95-D3(BJ)": 68.4, "PBE0-D3(BJ)": 73.9, "r²SCAN-D4": 86.2, "range": "17.8 kJ/mol, 23% of their mean size", "signs": "agree"}, "of_which_zero_point_kJ_mol": 3.2, "entropy_at_298_K_J_mol_K": -173.9, "parting": ["Mo–H 2.11 Å, order 0.15", "Ti–Cl 2.35 Å, order 0.78"], "forming": ["Mo–Cl 2.89 Å, order 0.42", "Ti–H 1.63 Å, order 0.76"], "other_bonds_between_the_two": ["Mo–Ti 3.54 Å, order 0.21"], "charge_on_the_first_reactants_atoms_e": 0.55, "structure_Å": "Mo 0.00 0.00 0.00; C -1.57 -1.19 1.20; H -2.04 -0.82 2.11; C -0.42 -2.00 1.13; H 0.20 -2.29 1.98; C -0.11 -2.28 -0.23; H 0.72 -2.88 -0.59; C -1.12 -1.63 -1.02; H -1.22 -1.70 -2.10; C -2.02 -0.94 -0.14; H -2.91 -0.39 -0.42; C 1.50 1.69 -0.57; H 2.38 1.89 0.06; C 0.22 2.26 -0.39; H -0.03 3.03 0.34; C -0.66 1.65 -1.33; H -1.71 1.92 -1.49; C 0.11 0.72 -2.10; H -0.25 0.14 -2.95; C 1.46 0.73 -1.61; H 2.29 0.13 -1.97; H 1.91 -0.82 0.36; H -0.76 0.92 1.13; Ti 3.07 -0.92 1.50; Cl 1.41 0.41 2.49; Cl 2.87 -2.58 2.98; Cl 4.60 0.70 1.47; Cl 3.83 -2.13 -0.25"}], "lowest_complexes_found": [{"what": "the products' complex", "enthalpy_over_the_free_reactants_at_298_K_kJ_mol": {"ωB97M-V": 18.4, "PW6B95-D3(BJ)": 12.4, "PBE0-D3(BJ)": 30.4, "r²SCAN-D4": 51.5, "range": "39.1 kJ/mol, 139% of their mean size", "signs": "agree"}, "entropy_at_298_K_J_mol_K": -168.8, "parting": ["Mo–H 3.15 Å, order 0.00", "Ti–Cl 2.46 Å, order 0.53"], "forming": ["Mo–Cl 2.47 Å, order 0.67", "Ti–H 1.64 Å, order 0.92"], "other_bonds_between_the_two": ["Mo–Ti 3.39 Å, order 0.19", "H–Ti 2.22 Å, order 0.14"], "charge_on_the_first_reactants_atoms_e": 0.48}]}], "rates": {"°C": [100, 200, 300, 400], "log10_rate_constant_cm3_per_molecule_and_s": {"ωB97M-V": [-26.6, -24.3, -22.7, -21.6], "PW6B95-D3(BJ)": [-25.3, -23.2, -21.8, -20.9], "PBE0-D3(BJ)": [-26.0, -23.8, -22.3, -21.3], "r²SCAN-D4": [-27.7, -25.1, -23.4, -22.2], "range": [2.4, 1.9, 1.6, 1.3]}, "ωB97M-V_log10_chance_per_collision": [-17.0, -14.7, -13.2, -12.1], "ωB97M-V_limited_at_300_°C_by": "a saddle", "ωB97M-V_tunnelling_factor_at_the_highest_saddle": [1.0, 1.0, 1.0, 1.0]}, "run_times": ["search over shapes, conformers and spins, with the learned potential OrbMol-v2, 4 runs (5 to 23 atoms): 18 to 338 s each on 4 vCPUs (AMD EPYC, Intel Xeon).", "ωB97X-D3(BJ) relaxations and vibrations, and single points in four functionals, in PySCF, 4 runs (5 to 23 atoms): 83 to 3,878 s each on 8 vCPUs (AMD EPYC).", "search for a reaction's path, with the learned potential OrbMol-v2 (28 atoms): 1,229 s on 16 vCPUs (AMD EPYC).", "ωB97X-D3(BJ) single points along a path, and a saddle search from its top, in PySCF (28 atoms): 21,746 s on 32 vCPUs (AMD EPYC).", "ωB97X-D3(BJ) relaxation of a complex, its vibrations, and single points in four functionals, in PySCF (28 atoms): 4,325 s on 32 vCPUs (AMD EPYC)."]}